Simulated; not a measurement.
{"formula": "Cs3Tm(PO4)2", "space_group": "P-3m1", "property": "effective masses", "method": {"name": "r²SCAN without spin–orbit coupling or phonons, as the bare bands' conductivity masses, averaged over each edge's carriers at 300 K", "program": "Our DFT code and BoltzTraP2 26.3.1"}, "notes": ["A carrier's mass is the harmonic mean over directions.", "The distance to the next band is the least at one k-point, among the states within 0.1 eV of the edge.", "Real 4f levels, which are left out, can lie within the gap, and then take the place of a band edge.", "The remaining notes are on the crystal's structure and ground state.", "Tm is calculated as trivalent, with its 4f electrons held in the core, so their moment and levels are left out. Its PAW file is pslibrary's, regenerated with an added f projector that was set by agreement with VASP.", "Tm's empty 4f level may really lie below the conduction band, and narrow the gap.", "The gap in r²SCAN is usually too narrow, unless a real 4f level lies inside it."], "caution": "Some of these results are doubtful; see the notes after them.", "values": {"electron_mass_mₑ": 0.52, "electron_masses_by_direction_mₑ": {"in the ab plane": 0.5, "along c": 0.54}, "electron_density_of_states_mass_mₑ": 0.5, "effective_density_of_conduction_states_at_300_K_per_cm3": 9e+18, "conduction_bottom_at": "Γ", "distance_to_the_next_conduction_band_eV": 0.52, "hole_mass_mₑ": 5.5, "hole_masses_by_direction_mₑ": {"in the ab plane": 7.2, "along c": 3.7}, "hole_density_of_states_mass_mₑ": 12, "effective_density_of_valence_states_at_300_K_per_cm3": 1.1e+21, "valence_top_at": "A", "distance_to_the_next_valence_band_eV": 0.0}, "structure": {"cell": {"a": 5.724, "c": 8.569}, "sites": [["Cs", "1a", 0, 0, 0], ["Cs", "2d", "1/3", "2/3", 0.2279], ["Tm", "1b", 0, 0, 0.5], ["P", "2d", "1/3", "2/3", 0.704], ["O", "2d", "1/3", "2/3", 0.8822], ["O", "6i", 0.1856, 0.8144, 0.6439]], "relaxed_in": "r²SCAN", "starting_structure": "a guess, made by putting other elements into another crystal's structure, and relaxing or resizing it with learned potentials"}, "ground_state": {"method": "r²SCAN", "program": "our DFT code", "energy_above_hull_meV_per_atom": 0, "magnetic_order_without_4f_moments": "none"}, "notes_on_the_results": {"notes": ["Two bands meet at the valence top, to within 5 meV."], "on_the_method": {"known_error": "We have no test on bands as narrow as its holes', whose masses depend strongly on the functional, and whose real carriers often hop as small polarons."}}, "run_times": {"this_property": ["Our DFT code, r²SCAN single point with band energies (14 atoms, 48 k-points, bands at 32 k-points): 15 s on 4 vCPUs (Intel Xeon).", "Our DFT code, r²SCAN single point with band energies, 4 runs (14 atoms, 48 k-points): from 6 s to 26 s (both of those: bands at 320 k-points) on 16 vCPUs, summing to 58 s.", "BoltzTraP2, band interpolation and Boltzmann transport (14 atoms, 6 bands, 286 irreducible k-points): 5 s on 4 vCPUs (Intel Xeon).", "Together these used 17 vCPU-minutes."]}}